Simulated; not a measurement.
{"material": "Fm-3m NaF(100) on P-3m1 HfS₂(0001)", "family": "junctions of semiconductors and insulators", "design": {"substrate": "HfS2", "film": "NaF", "fit": 1}, "method": "One abrupt interface between two stoichiometric slabs in vacuum, at 0 K, with the film strained to the substrate. Indices are on the axes of each space group's standard setting. Each crystal was relaxed beforehand in r²SCAN+rVV10 in VASP. The learned potential PET-MAD ranked its faces and endings, and with D3 chose the arrangement, and but for magnetic metals and some other magnets set the film's thinning and inner displacements and each slab's far face, which DFT holds as they are. r²SCAN+rVV10 in our DFT code (PAW, 480 eV, dipole correction) relaxed up to 6 Å on each side of the interface, and the same atoms of each slab alone, for up to three pairs of endings. The values are those of the pair with the highest work of separation less the cost of its two cuts, which is the potential's less what the bare slabs gain in DFT. Band edges are those of the unstrained bulk crystals in HSE06, plus any spin–orbit shift from r²SCAN in VASP, lined up by the atoms' potentials in each slab's middle, and followed to the interface along any field there.", "check_against_measurements": {"summary": "The valence offsets were compared with published measurements on 103 pairs, whatever face was measured, and the conduction offsets on 40, many of them derived from measured gaps. They were 0.91 and 0.93 eV off (root mean square). Half of the valence offsets were within 0.38 eV, but 19 missed by over 1 eV, and the worst by 3.9 eV. Sorted afterwards, those with a face that is said to be made neutral by a partly filled plane, or with a warning of a field, did no better than predicting no change, and those with a gap of over 6 eV were about 1.2 eV off. The work and the dipole are unchecked. About a fifth of the library was added after this comparison: most of its magnets, ordered alloys and semimetals, every crystal of over 24 atoms, and those with Pr, Nd or a noble gas.", "properties": {"valence offset": {"bar": "missed, with a mean error in a change of 0.92 eV, against a bar of 0.35 and 1.76 for predicting no change", "least_change_taken_as_resolved": "0.95 eV"}, "conduction offset": {"bar": "missed, with a mean error in a change of 0.70 eV, against a bar of 0.35 and 1.42 for predicting no change", "least_change_taken_as_resolved": "0.95 eV"}}}, "known_limit": "Our DFT code often warns that a k-mesh, which is shifted off Γ, lacks the crystal's symmetry. For 107 bulk crystals with that warning, the HSE06 gaps were within 0.1 eV of VASP's. Its effect on the slabs is untested.", "warnings": ["Nothing tests how far the two crystals would react in time, or whether this interface could be grown. Other faces, endings or oxygen contents can give very different values."], "substrate": {"formula": "HfS2", "space_group": "P-3m1", "lattice_lengths_A": [3.63, 3.63, 5.885], "face": "(0001)", "cells_in_the_ending": 1, "outer_planes_before_relaxing": "S, Hf at 1.4 Å, S at 2.9 Å", "on_the_relaxed_bare_face": "each element's outermost atom lies at a depth of 0.0 Å for S and 1.4 Å for Hf", "hse06_gap_eV": 1.85, "r2scan_rvv10_gap_without_spin_orbit_coupling_eV": 1.33, "spin_orbit_coupling_included": true, "bare_ionisation_energy_eV": 6.81, "bare_electron_affinity_eV": 4.96}, "film": {"formula": "NaF", "space_group": "Fm-3m", "lattice_lengths_A": [4.546, 4.546, 4.546], "face": "(100)", "cells_in_the_ending": 1, "outer_planes_before_relaxing": "NaF, NaF at 2.3 Å", "on_the_relaxed_bare_face": "each element's outermost atom lies at a depth of 0.0 Å for F and 0.0 Å for Na", "note": "The lattice lengths are the unstrained crystal's, and the bare levels the strained film's.", "hse06_gap_eV": 8.84, "r2scan_rvv10_gap_without_spin_orbit_coupling_eV": 7.39, "spin_orbit_coupling_included": false, "bare_ionisation_energy_eV": 8.31, "bare_electron_affinity_eV": -0.53}, "fit": "8 cells of NaF(100) on 7 of HfS₂(0001), with [01-1] along [1-100], in 79.9 Å² and 212 atoms; the film is strained by −1.2% and −2.2% in the plane and +0.8% along its normal", "values": {"valence_offset_eV": -1.97, "conduction_offset_eV": 5.02, "work_of_separation_J_per_m2": 0.24, "shortest_distance_across_A": 3.0, "interface_dipole_eV": -0.47, "alignment": "straddling (type I), with the lower conduction edge in HfS₂ and the higher valence edge in HfS₂"}, "standard_errors": {}, "definitions": {"valence_offset_eV": "The film's valence edge less the substrate's.", "conduction_offset_eV": "The film's conduction edge less the substrate's.", "work_of_separation_J_per_m2": "The energy to part the interface into two relaxed slabs, with the film still strained.", "shortest_distance_across_A": "The shortest distance between an atom of the substrate and one of the film.", "interface_dipole_eV": "How far joining raises the film's levels against the substrate's, from where a common vacuum level puts them."}, "search": ["the learned potential PET-MAD, with D3's dispersion, relaxed 32 placings, and has a work of separation of 0.41 J/m² for this one", "HfS₂ ends, before relaxing and in one cell of its face, in S, Hf at 1.4 Å, S at 2.9 Å", "NaF ends, before relaxing and in one cell of its face, in NaF, NaF at 2.3 Å"], "other_endings": [], "bonding": "shortest distance across 3.00 Å (Na–S, the film's atom first); contacts within 1.17 times their covalent radii and 0.7 Å of both atoms' shortest: Na–S 6.3 per nm² at 3.00–3.16 Å", "structure": {"cell_A": [[0.0, 6.287, 0.0], [-12.704, -3.144, 0.0], [0.0, 0.0, 53.76]], "symbols": "S Hf S S Hf S S Hf S S Hf S S Hf S S Hf S S Hf S S Hf S S Hf S S Hf S S Hf S S Hf S S Hf S S Hf S S Hf S S Hf S S Hf S S Hf S S Hf S S Hf S S Hf S S Hf S S Hf S S Hf S S Hf S S Hf S S Hf S S Hf S Na F Na F Na F Na F Na F Na F Na F Na F Na F Na F Na F Na F Na F Na F Na F Na F Na F Na F Na F Na F Na F Na F Na F Na F Na F Na F Na F Na F Na F Na F Na F Na F Na F Na F Na F Na F Na F Na F Na F Na F Na F Na F Na F Na F Na F Na F Na F Na F Na F Na F Na F Na F Na F Na F Na F Na F Na F Na F Na F Na F Na F Na F Na F Na F", "substrate_atoms": 84, "positions_from_the_learned_potential_A": [[-9.08, 1.04, 7.09], [-10.89, -0.01, 8.53], [-10.89, 2.09, 9.96], [-9.07, 1.05, 12.97], [-10.89, -0.0, 14.41], [-10.89, 2.1, 15.84], [-9.07, 1.05, 18.86], [-10.89, -0.0, 20.29], [-10.89, 2.1, 21.73], [-9.08, 1.08, 24.73], [-10.9, 0.04, 26.16], [-10.89, 2.14, 27.6], [-5.45, 1.04, 7.09], [-7.27, -0.01, 8.53], [-7.26, 2.09, 9.96], [-5.44, 1.05, 12.97], [-7.26, -0.0, 14.41], [-7.26, 2.1, 15.84], [-5.44, 1.05, 18.86], [-7.26, -0.0, 20.29], [-7.26, 2.1, 21.73], [-5.45, 1.08, 24.74], [-7.27, 0.04, 26.17], [-7.27, 2.14, 27.6], [-7.26, 4.18, 7.09], [-9.08, 3.13, 8.53], [-9.08, -1.06, 9.96], [-7.26, 4.19, 12.97], [-9.07, 3.14, 14.41], [-9.07, -1.05, 15.84], [-7.26, 4.19, 18.86], [-9.07, 3.14, 20.29], [-9.07, -1.05, 21.73], [-7.26, 4.23, 24.73], [-9.08, 3.18, 26.16], [-9.08, -1.01, 27.6], [-1.82, 1.04, 7.09], [-3.64, -0.01, 8.53], [-3.63, 2.09, 9.96], [-1.81, 1.05, 12.97], [-3.63, -0.0, 14.41], [-3.63, 2.1, 15.84], [-1.81, 1.05, 18.86], [-3.63, -0.0, 20.29], [-3.63, 2.1, 21.73], [-1.82, 1.08, 24.74], [-3.63, 0.04, 26.18], [-3.63, 2.14, 27.6], [-3.63, 4.18, 7.09], [-5.45, 3.13, 8.53], [-5.45, -1.06, 9.96], [-3.63, 4.19, 12.97], [-5.44, 3.14, 14.41], [-5.44, -1.05, 15.84], [-3.63, 4.19, 18.86], [-5.44, 3.14, 20.29], [-5.44, -1.05, 21.73], [-3.64, 4.24, 24.73], [-5.45, 3.18, 26.16], [-5.45, -1.01, 27.6], [-10.89, -2.1, 7.09], [-0.01, 6.27, 8.53], [-0.0, 2.09, 9.96], [-10.89, -2.1, 12.97], [0.0, 0.0, 14.41], [-0.0, 2.1, 15.84], [-10.89, -2.1, 18.86], [0.0, 0.0, 20.29], [-0.0, 2.1, 21.73], [-10.89, -2.06, 24.73], [-0.0, 0.04, 26.17], [-0.0, 2.14, 27.6], [-0.0, 4.18, 7.09], [-1.82, 3.13, 8.53], [-1.82, 5.23, 9.96], [-0.0, 4.19, 12.97], [-1.81, 3.14, 14.41], [-1.81, 5.24, 15.84], [-0.0, 4.19, 18.86], [-1.81, 3.14, 20.29], [-1.81, 5.24, 21.73], [-0.01, 4.23, 24.73], [-1.82, 3.18, 26.16], [-1.81, 5.28, 27.6], [-0.47, 0.58, 46.63], [-11.59, 2.16, 46.67], [-2.06, 2.16, 44.34], [-0.47, 0.59, 44.34], [-0.47, 0.59, 42.04], [-11.59, -0.99, 42.04], [-11.59, 2.16, 39.74], [-0.47, 0.59, 39.74], [-0.47, 0.59, 37.45], [-2.06, 5.3, 37.45], [-11.59, 2.15, 35.14], [-0.47, 0.58, 35.17], [-0.47, 0.57, 32.84], [-11.59, 2.15, 32.86], [-11.58, 2.14, 30.55], [-0.47, 0.57, 30.55], [-0.47, 3.73, 46.63], [-11.59, -0.99, 46.67], [-2.06, 5.31, 44.34], [-0.47, 3.73, 44.34], [-0.47, 3.73, 42.04], [-11.59, 2.16, 42.04], [-11.59, -0.99, 39.74], [-0.47, 3.73, 39.74], [-0.47, 3.73, 37.45], [-2.06, 2.16, 37.45], [-11.59, -0.99, 35.14], [-0.47, 3.73, 35.16], [-0.47, 3.72, 32.83], [-11.59, -0.99, 32.86], [-11.59, -1.0, 30.52], [-0.47, 3.72, 30.54], [-3.65, 0.58, 46.63], [-2.06, 5.3, 46.67], [-5.23, 2.16, 44.34], [-3.64, 0.59, 44.34], [-3.65, 0.59, 42.04], [-2.06, 2.16, 42.04], [-2.06, 5.3, 39.74], [-3.65, 0.59, 39.74], [-3.65, 0.59, 37.45], [-5.24, -0.99, 37.45], [-2.06, 5.3, 35.14], [-3.65, 0.58, 35.16], [-3.65, 0.58, 32.84], [-2.06, 5.29, 32.87], [-2.05, 5.29, 30.56], [-3.64, 0.57, 30.55], [-3.65, 3.73, 46.63], [-2.06, 2.16, 46.67], [-5.23, -0.98, 44.34], [-3.64, 3.73, 44.34], [-3.65, 3.73, 42.04], [-2.06, 5.3, 42.04], [-2.06, 2.16, 39.74], [-3.65, 3.73, 39.74], [-3.65, 3.73, 37.45], [-5.24, 2.16, 37.45], [-2.06, 2.16, 35.14], [-3.65, 3.72, 35.17], [-3.65, 3.72, 32.84], [-2.06, 2.15, 32.86], [-2.05, 2.14, 30.53], [-3.64, 3.72, 30.56], [-6.83, 0.58, 46.63], [-5.24, -0.99, 46.67], [-8.41, 2.16, 44.34], [-6.82, 0.59, 44.34], [-6.83, 0.59, 42.04], [-5.24, 2.16, 42.04], [-5.24, -0.99, 39.74], [-6.83, 0.59, 39.74], [-6.83, 0.59, 37.45], [-8.41, -0.99, 37.45], [-5.24, -0.99, 35.14], [-6.82, 0.58, 35.16], [-6.82, 0.57, 32.84], [-5.23, -0.99, 32.87], [-5.23, -1.0, 30.56], [-6.82, 0.57, 30.55], [-6.83, 3.73, 46.63], [-5.24, 2.16, 46.67], [-8.41, -0.98, 44.34], [-6.82, 3.73, 44.34], [-6.83, 3.73, 42.04], [-5.24, -0.99, 42.04], [-5.24, 2.16, 39.74], [-6.83, 3.73, 39.74], [-6.83, 3.73, 37.45], [-8.41, 2.16, 37.45], [-5.24, 2.15, 35.14], [-6.82, 3.72, 35.16], [-6.82, 3.72, 32.83], [-5.24, 2.15, 32.86], [-5.23, 2.14, 30.52], [-6.82, 3.72, 30.54], [-10.0, 0.58, 46.63], [-8.41, -0.99, 46.67], [-11.58, 2.16, 44.34], [-10.0, 0.59, 44.34], [-10.0, 0.59, 42.04], [-8.41, 2.16, 42.04], [-8.41, -0.99, 39.74], [-10.0, 0.59, 39.74], [-10.0, 0.59, 37.45], [-11.59, -0.99, 37.45], [-8.41, -0.99, 35.14], [-10.0, 0.58, 35.16], [-10.0, 0.57, 32.83], [-8.41, -1.0, 32.86], [-8.41, -1.0, 30.55], [-10.0, 0.57, 30.55], [-10.0, 3.73, 46.63], [-8.41, 2.16, 46.67], [-11.58, -0.98, 44.34], [-10.0, 3.73, 44.34], [-10.0, 3.73, 42.04], [-8.41, -0.99, 42.04], [-8.41, 2.16, 39.74], [-10.0, 3.73, 39.74], [-10.0, 3.73, 37.45], [-11.59, 2.16, 37.45], [-8.41, 2.15, 35.13], [-10.0, 3.73, 35.16], [-10.0, 3.72, 32.83], [-8.41, 2.15, 32.85], [-8.41, 2.14, 30.52], [-10.0, 3.71, 30.54]], "relaxed_positions_A": [[-9.08, 1.04, 7.09], [-10.89, -0.01, 8.53], [-10.89, 2.09, 9.96], [-9.07, 1.05, 12.97], [-10.89, 0.0, 14.41], [-10.89, 2.1, 15.84], [-9.07, 1.05, 18.86], [-10.89, 0.0, 20.29], [-10.89, 2.1, 21.73], [-9.08, 1.08, 24.72], [-10.9, 0.04, 26.16], [-10.89, 2.13, 27.6], [-5.45, 1.04, 7.09], [-7.27, -0.01, 8.53], [-7.26, 2.09, 9.96], [-5.44, 1.05, 12.97], [-7.26, 0.0, 14.41], [-7.26, 2.1, 15.84], [-5.44, 1.05, 18.86], [-7.26, 0.0, 20.29], [-7.26, 2.1, 21.73], [-5.45, 1.08, 24.73], [-7.27, 0.04, 26.17], [-7.26, 2.13, 27.6], [-7.26, 4.18, 7.09], [-9.08, 3.13, 8.53], [-9.08, -1.06, 9.96], [-7.26, 4.19, 12.97], [-9.07, 3.14, 14.41], [-9.07, -1.05, 15.84], [-7.26, 4.19, 18.86], [-9.07, 3.14, 20.29], [-9.07, -1.05, 21.73], [-7.26, 4.23, 24.72], [-9.07, 3.18, 26.16], [-9.08, -1.01, 27.6], [-1.82, 1.04, 7.09], [-3.64, -0.01, 8.53], [-3.63, 2.09, 9.96], [-1.81, 1.05, 12.97], [-3.63, 0.0, 14.41], [-3.63, 2.1, 15.84], [-1.81, 1.05, 18.86], [-3.63, 0.0, 20.29], [-3.63, 2.1, 21.73], [-1.82, 1.08, 24.73], [-3.63, 0.04, 26.17], [-3.63, 2.14, 27.6], [-3.63, 4.18, 7.09], [-5.45, 3.13, 8.53], [-5.45, -1.06, 9.96], [-3.63, 4.19, 12.97], [-5.44, 3.14, 14.41], [-5.44, -1.05, 15.84], [-3.63, 4.19, 18.86], [-5.44, 3.14, 20.29], [-5.44, -1.05, 21.73], [-3.63, 4.23, 24.73], [-5.45, 3.18, 26.16], [-5.45, -1.01, 27.6], [-10.89, -2.1, 7.09], [-0.01, 6.27, 8.53], [-0.0, 2.09, 9.96], [-10.89, -2.1, 12.97], [0.0, 0.0, 14.41], [0.0, 2.1, 15.84], [-10.89, -2.1, 18.86], [0.0, 0.0, 20.29], [0.0, 2.1, 21.73], [-10.89, -2.06, 24.72], [-0.0, 0.04, 26.17], [-0.0, 2.13, 27.6], [-0.0, 4.18, 7.09], [-1.82, 3.13, 8.53], [-1.82, 5.23, 9.96], [0.0, 4.19, 12.97], [-1.81, 3.14, 14.41], [-1.81, 5.24, 15.84], [0.0, 4.19, 18.86], [-1.81, 3.14, 20.29], [-1.81, 5.24, 21.73], [-0.01, 4.23, 24.72], [-1.82, 3.18, 26.16], [-1.82, 5.27, 27.6], [-0.47, 0.58, 46.64], [-11.59, 2.15, 46.68], [-2.05, 2.15, 44.35], [-0.46, 0.58, 44.34], [-0.47, 0.58, 42.04], [-11.59, -0.99, 42.04], [-11.59, 2.15, 39.75], [-0.47, 0.58, 39.75], [-0.47, 0.58, 37.46], [-2.06, 5.3, 37.46], [-11.59, 2.15, 35.16], [-0.47, 0.58, 35.15], [-0.47, 0.58, 32.86], [-11.59, 2.15, 32.85], [-11.59, 2.14, 30.57], [-0.47, 0.57, 30.53], [-0.47, 3.72, 46.64], [-11.59, -0.99, 46.68], [-2.05, 5.3, 44.35], [-0.46, 3.73, 44.34], [-0.47, 3.72, 42.04], [-11.59, 2.15, 42.04], [-11.59, -0.99, 39.75], [-0.47, 3.72, 39.75], [-0.47, 3.72, 37.46], [-2.06, 2.15, 37.46], [-11.59, -0.99, 35.16], [-0.47, 3.72, 35.15], [-0.47, 3.72, 32.85], [-11.59, -1.0, 32.84], [-11.58, -1.0, 30.56], [-0.47, 3.72, 30.53], [-3.65, 0.58, 46.64], [-2.06, 5.29, 46.68], [-5.23, 2.15, 44.35], [-3.64, 0.58, 44.34], [-3.65, 0.58, 42.04], [-2.06, 2.15, 42.04], [-2.06, 5.3, 39.75], [-3.65, 0.58, 39.75], [-3.65, 0.58, 37.46], [-5.24, -0.99, 37.46], [-2.06, 5.29, 35.16], [-3.65, 0.58, 35.15], [-3.65, 0.58, 32.86], [-2.06, 5.29, 32.85], [-2.06, 5.29, 30.58], [-3.65, 0.57, 30.54], [-3.65, 3.72, 46.64], [-2.06, 2.15, 46.68], [-5.23, -0.99, 44.35], [-3.64, 3.73, 44.34], [-3.65, 3.72, 42.04], [-2.06, 5.3, 42.04], [-2.06, 2.15, 39.75], [-3.65, 3.72, 39.75], [-3.65, 3.72, 37.46], [-5.24, 2.15, 37.46], [-2.06, 2.15, 35.16], [-3.65, 3.72, 35.15], [-3.65, 3.72, 32.85], [-2.06, 2.15, 32.84], [-2.06, 2.14, 30.55], [-3.65, 3.72, 30.53], [-6.82, 0.58, 46.64], [-5.23, -0.99, 46.68], [-8.41, 2.15, 44.35], [-6.82, 0.58, 44.34], [-6.82, 0.58, 42.04], [-5.24, 2.15, 42.04], [-5.24, -0.99, 39.75], [-6.82, 0.58, 39.75], [-6.82, 0.58, 37.46], [-8.41, -0.99, 37.46], [-5.24, -0.99, 35.16], [-6.82, 0.58, 35.15], [-6.82, 0.58, 32.85], [-5.23, -1.0, 32.86], [-5.23, -1.0, 30.59], [-6.82, 0.57, 30.53], [-6.82, 3.72, 46.64], [-5.23, 2.15, 46.68], [-8.41, -0.99, 44.35], [-6.82, 3.73, 44.34], [-6.82, 3.72, 42.04], [-5.24, -0.99, 42.04], [-5.24, 2.15, 39.75], [-6.82, 3.72, 39.75], [-6.82, 3.72, 37.46], [-8.41, 2.15, 37.46], [-5.24, 2.15, 35.16], [-6.82, 3.72, 35.15], [-6.82, 3.72, 32.85], [-5.24, 2.15, 32.84], [-5.23, 2.14, 30.55], [-6.82, 3.72, 30.53], [-10.0, 0.58, 46.64], [-8.41, -0.99, 46.68], [-11.58, 2.15, 44.35], [-9.99, 0.58, 44.34], [-10.0, 0.58, 42.04], [-8.41, 2.15, 42.04], [-8.41, -0.99, 39.75], [-10.0, 0.58, 39.75], [-10.0, 0.58, 37.46], [-11.59, -0.99, 37.46], [-8.41, -0.99, 35.16], [-10.0, 0.58, 35.15], [-10.0, 0.57, 32.85], [-8.41, -1.0, 32.85], [-8.41, -1.0, 30.57], [-10.0, 0.57, 30.53], [-10.0, 3.72, 46.64], [-8.41, 2.15, 46.68], [-11.58, -0.99, 44.35], [-9.99, 3.73, 44.34], [-10.0, 3.72, 42.04], [-8.41, -0.99, 42.04], [-8.41, 2.15, 39.75], [-10.0, 3.72, 39.75], [-10.0, 3.72, 37.46], [-11.59, 2.15, 37.46], [-8.41, 2.15, 35.16], [-10.0, 3.72, 35.15], [-10.0, 3.72, 32.85], [-8.41, 2.15, 32.84], [-8.41, 2.14, 30.56], [-10.0, 3.72, 30.53]], "largest_force_eV_per_A": 0.079}, "run_times": ["structure search with the learned potential PET-MAD and D3 (212 atoms): 237 s on 16 vCPUs (AMD EPYC).", "r²SCAN+rVV10 potentials and edges of a bulk crystal in our DFT code, 2 runs (2 to 3 atoms): 4 to 5 s each on 16 vCPUs (AMD EPYC).", "HSE06 band edges of a bulk crystal in our DFT code, 2 runs (2 to 3 atoms): 6 to 8 s each on 16 vCPUs (AMD EPYC).", "r²SCAN+rVV10 relaxation of a slab in our DFT code, 3 runs (84 to 212 atoms): 51 to 510 s each on 16 vCPUs (AMD EPYC, Intel Xeon).", "r²SCAN+rVV10 single point of a slab in our DFT code, 3 runs (84 to 212 atoms): 52 to 423 s each on 16 vCPUs (AMD EPYC)."]}